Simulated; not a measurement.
{"series": "Wet etching by H₂F₃⁻, with 3 further water molecules: Si–OSiH₃, with OH or NH₂ on the centre", "what_changes": "the number of NH₂ groups on the centre", "about": "These values are gathered from the members' own records, and the series may have further members that aren't given here. A pair of members is compared in the methods that have both. The methods disagree on it if two put it in opposite orders, each by more than any stated margin, and it's otherwise too close to tell if one is within that margin. Signs are counted likewise. A percentage is null where the mean size is within the margin. Agreement between methods doesn't show that they're right.", "quantities": [{"quantity": "the free-energy barrier at 25 °C, in kJ/mol, as the largest rise from the separate reactants, their complex or an intermediate", "methods_and_checks": ["Each cluster is a free molecule, whose name gives the bond that breaks after a dash, or as atoms 1 and 2 of its SMILES, and one step's rate isn't a film's etch rate. The functionals' values are def2-TZVPD single points by PySCF 2.15.1, in SMD water unless another continuum is named, on B3LYP-D4's structures, which a learned potential proposed, and with B3LYP-D4's vibrations. Any CCSD(T) is Psi4 1.11's DLPNO, with MP2's correction to the basis limit and ωB97M-V's solvation. The separate reactants are the cluster alone, and the etchant with its waters, each at 1 mol/L but for water, which is pure. Every method's barrier is along the path whose top is the lowest found by ωB97M-V, though it may start from a minimum beside that path, and every method's highest free energy is on that same path, which needn't be the lowest by the other methods. These calculations missed their check against measurements. ωB97M-V's barriers are 13 kJ/mol (17%) off on average for molecules in water, and order 49 of 53 clearly different pairs rightly, but its differences are about as far off as the measured ones are large. Against films' etch rates it's 27 kJ/mol (30%) off for Si, Ge and their compounds, and 44 (54%) too low for metals' oxides. It orders only 24 of 35 clear pairs of films rightly, and wrongly makes nitride faster than silica in dilute HF, and Ge slower than Si in H₂O₂."]}, {"quantity": "the path's highest free energy above the separate reactants at 25 °C, in kJ/mol", "methods_and_checks": ["Each cluster is a free molecule, whose name gives the bond that breaks after a dash, or as atoms 1 and 2 of its SMILES, and one step's rate isn't a film's etch rate. The functionals' values are def2-TZVPD single points by PySCF 2.15.1, in SMD water unless another continuum is named, on B3LYP-D4's structures, which a learned potential proposed, and with B3LYP-D4's vibrations. Any CCSD(T) is Psi4 1.11's DLPNO, with MP2's correction to the basis limit and ωB97M-V's solvation. The separate reactants are the cluster alone, and the etchant with its waters, each at 1 mol/L but for water, which is pure. Every method's barrier is along the path whose top is the lowest found by ωB97M-V, though it may start from a minimum beside that path, and every method's highest free energy is on that same path, which needn't be the lowest by the other methods. These calculations missed their check against measurements. ωB97M-V's barriers are 13 kJ/mol (17%) off on average for molecules in water, and order 49 of 53 clearly different pairs rightly, but its differences are about as far off as the measured ones are large. Against films' etch rates it's 27 kJ/mol (30%) off for Si, Ge and their compounds, and 44 (54%) too low for metals' oxides. It orders only 24 of 35 clear pairs of films rightly, and wrongly makes nitride faster than silica in dilute HF, and Ge slower than Si in H₂O₂."], "members": [{"member": "Si(OH)₃–OSiH₃", "ωB97M-V": 45.7, "PBE0-D3(BJ)": 54.1, "LC-ωPBE-D3(BJ)": 55.8, "ωB97M-V in C-PCM": 48.2}, {"member": "Si(NH₂)(OH)₂–OSiH₃", "ωB97M-V": 21.5, "PBE0-D3(BJ)": 29.3, "r²SCAN-D4": 10.4, "LC-ωPBE-D3(BJ)": 29.9, "ωB97M-V in C-PCM": 34.8}, {"member": "Si(NH₂)₂(OH)–OSiH₃", "ωB97M-V": 28.3, "PBE0-D3(BJ)": 31.4, "r²SCAN-D4": 14.6, "LC-ωPBE-D3(BJ)": 31.7, "ωB97M-V in C-PCM": 46.1}, {"member": "Si(NH₂)₃–OSiH₃", "ωB97M-V": 21.0, "PBE0-D3(BJ)": 24.2, "r²SCAN-D4": 15.7, "LC-ωPBE-D3(BJ)": 21.7, "ωB97M-V in C-PCM": 41.4}]}]}